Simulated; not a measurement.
{"series": "Adsorption of the hydrides of Si, P, S and Cl on Si(100)-(2×1), with one NH₂ and one H on each dimer, and every NH₂ on the same side of the row, beyond DFT", "what_changes": "the element", "about": "These values are gathered from the members' own records, and the series may have further members that aren't given here. A pair of members is compared in the methods that have both. The methods disagree on it if two put it in opposite orders, each by more than any stated margin, and it's otherwise too close to tell if one is within that margin. Signs are counted likewise. A percentage is null where the mean size is within the margin. Agreement between methods doesn't show that they're right.", "quantities": [{"quantity": "adsorption energy, in eV", "methods_and_checks": ["Plane-wave PAW DFT, with one adsorbate in a periodic slab's cell. A learned potential proposed the poses, r²SCAN+rVV10 relaxed the best, and the other functionals took its lowest structure, which they relaxed again on metals and left as it was elsewhere, so another form may be lower in them. Each value is for the lowest structure found in which the adsorbate stays whole, counted from the clean slab and the free adsorbate, and is negative for binding. A member that reacted in every start, or in effect in its lowest structure, is missing. Reactions weren't searched for and no barrier was calculated, so a member with no remark on a lower product may be only metastable too. Members can also differ in their cell, as each one's coverage shows, and unlike surfaces in their slab's thickness and in how fully they're ended. The methods beyond DFT are single points on r²SCAN+rVV10's structures. The RPA takes the whole slab and PBEsol's orbitals, and rSE adds renormalised single excitations. A CCSD(T)-corrected value is RPA+rSE's on the slab, or failing that r²SCAN+rVV10's, plus CCSD(T)'s difference from it on a capped cluster."], "members": [{"member": "SiH4", "note": "0.8 per nm²; no bond to the surface; in r²SCAN+rVV10 its class is unchecked against measurements; in CCSD(T) its class is unchecked against measurements", "CCSD(T)-corrected": -0.2, "RPA+rSE": -0.2, "RPA": -0.13, "r²SCAN+rVV10": -0.2, "rev-vdW-DF2": -0.19, "RPBE-D3": -0.18, "HSE06-D3": -0.27, "ωB97M-V": -0.25}, {"member": "H2S", "note": "0.8 per nm²; hydrogen-bonded; in r²SCAN+rVV10 its class is unchecked against measurements; in CCSD(T) its class is unchecked against measurements", "CCSD(T)-corrected": -0.3, "RPA+rSE": -0.31, "RPA": -0.22, "r²SCAN+rVV10": -0.34, "rev-vdW-DF2": -0.33, "RPBE-D3": -0.35, "HSE06-D3": -0.39, "ωB97M-V": -0.29}, {"member": "HCl", "note": "0.8 per nm²; no bond to the surface; the search also met a lower product of a reaction, at -0.91 eV in r²SCAN+rVV10; in r²SCAN+rVV10 its class is unchecked against measurements; in CCSD(T) its class is unchecked against measurements", "CCSD(T)-corrected": -0.22, "RPA+rSE": -0.22, "RPA": -0.15, "r²SCAN+rVV10": -0.25, "rev-vdW-DF2": -0.24, "RPBE-D3": -0.23, "HSE06-D3": -0.28, "ωB97M-V": -0.22}], "agreement": {"margin": 0.05, "all methods": {"on_each_member's_sign": {"agree": 3, "disagree": 0}, "on_each_pair's_order": {"agree": 1, "disagree": 0, "too_close_to_tell": 2}}, "RPA+rSE against CCSD(T)-corrected": {"on_each_member's_sign": {"agree": 3, "disagree": 0}, "on_each_pair's_order": {"agree": 2, "disagree": 0, "too_close_to_tell": 1}, "mean_difference": -0.00333, "mean_absolute_difference_as_percent_of_the_mean_size": 1.4, "mean_absolute_difference_in_changes_between_members_as_percent_of_their_mean_size": 10.0}, "RPA against CCSD(T)-corrected": {"on_each_member's_sign": {"agree": 3, "disagree": 0}, "on_each_pair's_order": {"agree": 2, "disagree": 0, "too_close_to_tell": 1}, "mean_difference": 0.0733, "mean_absolute_difference_as_percent_of_the_mean_size": 30.6, "mean_absolute_difference_in_changes_between_members_as_percent_of_their_mean_size": 10.0}, "r²SCAN+rVV10 against CCSD(T)-corrected": {"on_each_member's_sign": {"agree": 3, "disagree": 0}, "on_each_pair's_order": {"agree": 2, "disagree": 0, "too_close_to_tell": 1}, "mean_difference": -0.0233, "mean_absolute_difference_as_percent_of_the_mean_size": 9.7, "mean_absolute_difference_in_changes_between_members_as_percent_of_their_mean_size": 40.0}, "rev-vdW-DF2 against CCSD(T)-corrected": {"on_each_member's_sign": {"agree": 3, "disagree": 0}, "on_each_pair's_order": {"agree": 2, "disagree": 0, "too_close_to_tell": 1}, "mean_difference": -0.0133, "mean_absolute_difference_as_percent_of_the_mean_size": 8.3, "mean_absolute_difference_in_changes_between_members_as_percent_of_their_mean_size": 40.0}, "RPBE-D3 against CCSD(T)-corrected": {"on_each_member's_sign": {"agree": 3, "disagree": 0}, "on_each_pair's_order": {"agree": 2, "disagree": 0, "too_close_to_tell": 1}, "mean_difference": -0.0133, "mean_absolute_difference_as_percent_of_the_mean_size": 11.1, "mean_absolute_difference_in_changes_between_members_as_percent_of_their_mean_size": 70.0}, "HSE06-D3 against CCSD(T)-corrected": {"on_each_member's_sign": {"agree": 3, "disagree": 0}, "on_each_pair's_order": {"agree": 2, "disagree": 0, "too_close_to_tell": 1}, "mean_difference": -0.0733, "mean_absolute_difference_as_percent_of_the_mean_size": 30.6, "mean_absolute_difference_in_changes_between_members_as_percent_of_their_mean_size": 30.0}, "ωB97M-V against CCSD(T)-corrected": {"on_each_member's_sign": {"agree": 3, "disagree": 0}, "on_each_pair's_order": {"agree": 1, "disagree": 0, "too_close_to_tell": 2}, "mean_difference": -0.0133, "mean_absolute_difference_as_percent_of_the_mean_size": 8.3, "mean_absolute_difference_in_changes_between_members_as_percent_of_their_mean_size": 60.0}}}]}